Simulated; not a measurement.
{"series": "Paramagnetic pairs with an interstitial H in SiGe, ordered as zinc blende (the real alloy is random), at the charge -1", "what_changes": "its partner (a small v is a vacancy)", "about": "These values are gathered from the members' own records, and the series may have further members that aren't given here. A pair of members is compared in the methods that have both. The methods disagree on it if two put it in opposite orders, each by more than any stated margin, and it's otherwise too close to tell if one is within that margin. Signs are counted likewise. A percentage is null where the mean size is within the margin. Agreement between methods doesn't show that they're right.", "quantities": [{"quantity": "the principal hyperfine coupling of ⁷³Ge, for the shell and along the axis where it's largest in HSE06, in MHz", "methods_and_checks": ["These are calculated by DFT in VASP, in HSE06, a dielectric-dependent PBE0, r²SCAN and PBEsol, all at HSE06's static structure, with no spin–orbit coupling. Even in the hybrids, a small isotropic part can be off by tens of per cent or more for that reason, as each record's tests on radicals show. Each cell has one k-point. For the same spin density a coupling goes as 1/S. Against measured couplings, HSE06's median error in size was 7% for nuclei other than transition-metal guests' own, which passed our check, and 39% for those, which missed it: d³ and d⁵ ions were too small, and the d⁷ and d⁸ ions of Co, Ni and Cu too large."], "members": [{"member": "B_Ge, S = 1/2", "note": "never the lowest charge; its spin is spread widely", "HSE06": -22.7, "r²SCAN": -21.3}, {"member": "Ga_Si, S = 1/2", "note": "never the lowest charge; its spin is spread widely", "HSE06": -46.4, "DD-PBE0": -36.8, "r²SCAN": -42.4, "PBEsol": -30.0}, {"member": "v_Si, S = 1", "note": "another state is close", "HSE06": -118.0, "DD-PBE0": -103.0, "r²SCAN": -110.0, "PBEsol": -89.3}]}, {"quantity": "the principal hyperfine coupling of ²⁹Si, for the shell and along the axis where it's largest in HSE06, in MHz", "methods_and_checks": ["These are calculated by DFT in VASP, in HSE06, a dielectric-dependent PBE0, r²SCAN and PBEsol, all at HSE06's static structure, with no spin–orbit coupling. Even in the hybrids, a small isotropic part can be off by tens of per cent or more for that reason, as each record's tests on radicals show. Each cell has one k-point. For the same spin density a coupling goes as 1/S. Against measured couplings, HSE06's median error in size was 7% for nuclei other than transition-metal guests' own, which passed our check, and 39% for those, which missed it: d³ and d⁵ ions were too small, and the d⁷ and d⁸ ions of Co, Ni and Cu too large."], "members": [{"member": "B_Ge, S = 1/2", "note": "never the lowest charge; its spin is spread widely. In PBEsol this coupling differs between the one k-point and a mesh by 12% of the larger.", "HSE06": -229.0, "DD-PBE0": -183.0, "r²SCAN": -233.0, "PBEsol": -142.0}, {"member": "Ga_Si, S = 1/2", "note": "never the lowest charge; its spin is spread widely. In PBEsol this coupling differs between the one k-point and a mesh by 12% of the larger.", "HSE06": -111.0, "DD-PBE0": -85.3, "r²SCAN": -117.0, "PBEsol": -65.0}, {"member": "v_Si, S = 1", "note": "another state is close. In PBEsol this coupling differs between the one k-point and a mesh by 23% of the larger.", "HSE06": -20.3, "DD-PBE0": -18.9, "r²SCAN": -21.9, "PBEsol": -17.2}], "agreement": {"margin": 1.0, "all methods": {"on_each_member's_sign": {"agree": 3, "disagree": 0}, "on_each_pair's_order": {"agree": 3, "disagree": 0}}, "DD-PBE0 against HSE06": {"on_each_member's_sign": {"agree": 3, "disagree": 0}, "on_each_pair's_order": {"agree": 3, "disagree": 0}, "mean_difference": 24.4, "mean_absolute_difference_as_percent_of_the_mean_size": 20.3, "mean_absolute_difference_in_changes_between_members_as_percent_of_their_mean_size": 21.4}, "r²SCAN against HSE06": {"on_each_member's_sign": {"agree": 3, "disagree": 0}, "on_each_pair's_order": {"agree": 3, "disagree": 0}, "mean_difference": -3.87, "mean_absolute_difference_as_percent_of_the_mean_size": 3.2, "mean_absolute_difference_in_changes_between_members_as_percent_of_their_mean_size": 2.1}, "PBEsol against HSE06": {"on_each_member's_sign": {"agree": 3, "disagree": 0}, "on_each_pair's_order": {"agree": 3, "disagree": 0}, "mean_difference": 45.4, "mean_absolute_difference_as_percent_of_the_mean_size": 37.8, "mean_absolute_difference_in_changes_between_members_as_percent_of_their_mean_size": 40.2}}}]}